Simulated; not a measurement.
{"series": "Adsorption of the methylsilanes on bare hexagonal La₂O₃(0001)", "what_changes": "the number of methyl groups", "about": "These values are gathered from the members' own records, and the series may have further members that aren't given here. A pair of members is compared in the methods that have both. The methods disagree on it if two put it in opposite orders, each by more than any stated margin, and it's otherwise too close to tell if one is within that margin. Signs are counted likewise. A percentage is null where the mean size is within the margin. Agreement between methods doesn't show that they're right.", "quantities": [{"quantity": "adsorption energy, in eV", "methods_and_checks": ["Plane-wave PAW DFT, with one adsorbate in a periodic slab's cell. A learned potential proposed the poses, r²SCAN+rVV10 relaxed the best, and the other functionals took its lowest structure, which they relaxed again on metals and left as it was elsewhere, so another form may be lower in them. Each value is for the lowest structure found in which the adsorbate stays whole, counted from the clean slab and the free adsorbate, and is negative for binding. A member that reacted in every start, or in effect in its lowest structure, is missing. Reactions weren't searched for and no barrier was calculated, so a member with no remark on a lower product may be only metastable too. Members can also differ in their cell, as each one's coverage shows, and unlike surfaces in their slab's thickness and in how fully they're ended."], "members": [{"member": "SiH4", "note": "0.8 per nm²; Si bonded to the surface's O at 1.81 Å; its class is unchecked against measurements", "r²SCAN+rVV10": -0.57, "rev-vdW-DF2": -0.35, "RPBE-D3": -0.16, "HSE06-D3": -0.8, "ωB97M-V": -0.56}, {"member": "SiHMe3", "note": "0.8 per nm²; H bonded to the surface's La at 2.68 Å; the search also met a lower product of a reaction, at -0.78 eV in r²SCAN+rVV10; its class is unchecked against measurements", "r²SCAN+rVV10": -0.51, "rev-vdW-DF2": -0.39, "RPBE-D3": -0.39, "HSE06-D3": -0.69, "ωB97M-V": -0.55}, {"member": "SiMe4", "note": "0.8 per nm²; H partly bonded to the surface's La at 2.88 Å; its class is unchecked against measurements", "r²SCAN+rVV10": -0.48, "rev-vdW-DF2": -0.38, "RPBE-D3": -0.43, "HSE06-D3": -0.68, "ωB97M-V": -0.5}], "agreement": {"margin": 0.05, "all methods": {"on_each_member's_sign": {"agree": 3, "disagree": 0}, "on_each_pair's_order": {"agree": 0, "disagree": 2, "too_close_to_tell": 1}}, "rev-vdW-DF2 against r²SCAN+rVV10": {"on_each_member's_sign": {"agree": 3, "disagree": 0}, "on_each_pair's_order": {"agree": 0, "disagree": 0, "too_close_to_tell": 3}, "mean_difference": 0.147, "mean_absolute_difference_as_percent_of_the_mean_size": 28.2, "mean_absolute_difference_in_changes_between_members_as_percent_of_their_mean_size": 133.3}, "RPBE-D3 against r²SCAN+rVV10": {"on_each_member's_sign": {"agree": 3, "disagree": 0}, "on_each_pair's_order": {"agree": 0, "disagree": 2, "too_close_to_tell": 1}, "mean_difference": 0.193, "mean_absolute_difference_as_percent_of_the_mean_size": 37.2, "mean_absolute_difference_in_changes_between_members_as_percent_of_their_mean_size": 400.0}, "HSE06-D3 against r²SCAN+rVV10": {"on_each_member's_sign": {"agree": 3, "disagree": 0}, "on_each_pair's_order": {"agree": 2, "disagree": 0, "too_close_to_tell": 1}, "mean_difference": -0.203, "mean_absolute_difference_as_percent_of_the_mean_size": 39.1, "mean_absolute_difference_in_changes_between_members_as_percent_of_their_mean_size": 55.6}, "ωB97M-V against r²SCAN+rVV10": {"on_each_member's_sign": {"agree": 3, "disagree": 0}, "on_each_pair's_order": {"agree": 1, "disagree": 0, "too_close_to_tell": 2}, "mean_difference": -0.0167, "mean_absolute_difference_as_percent_of_the_mean_size": 4.5, "mean_absolute_difference_in_changes_between_members_as_percent_of_their_mean_size": 55.6}}}]}